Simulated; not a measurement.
{"material": "amorphous Al₄₆Si₃₄La₂₀ oxide", "family": "silicate, aluminate and oxynitride glasses", "design": {"Al": 46, "Mg": 0, "Sr": 0, "La": 20, "Y": 0, "Sc": 0, "Ta": 0, "Ti": 0, "nitrogen": 0}, "nominal_atomic_percent": {"Al": 17.23, "Si": 12.73, "La": 7.49, "O": 62.55}, "method": "One small cell of this glass, which a learned potential quenched from the melt. r²SCAN in the DFT code relaxed the atoms without spin, in a cell whose volume the potential had set, and HSE06 was run on the result. A gap lies between a cell's highest filled and lowest empty levels at Γ, so tail and defect states count. The formation energy is from the elements' crystals and O₂ and N₂ molecules, with no correction. The quench is many orders of magnitude faster than any real melt's, and the glass has no hydrogen or pores, so a deposited film may be denser or lighter. This composition may crystallise or unmix when it is really melted.", "check_against_measurements": "None of these values has been checked against measurements.", "atoms_in_the_cell": {"Al": 14, "La": 6, "O": 50, "Si": 10}, "shows_crystalline_order": false, "formation_energy_ev_per_atom": -3.201, "r2scan_gap_ev": 4.305, "hse06_gap_ev": 5.77, "relaxation": {"converged": true, "steps": 7, "energy_change_ev": -0.119, "largest_force_left_ev_per_angstrom": 0.054}, "structure_from_the_learned_potential": {"cubic_cell_side_angstrom": 10.302, "positions_angstrom": {"Al": [[6.864, 7.65, 3.06], [5.364, 3.1, 6.688], [1.906, 8.292, 1.592], [1.596, 8.186, 5.046], [8.358, 9.055, 7.789], [2.179, 6.861, 7.861], [8.056, 5.161, 9.827], [0.444, 10.245, 3.581], [2.816, 5.234, 0.917], [6.266, 1.986, 0.689], [0.646, 9.845, 6.965], [5.0, 5.824, 8.696], [3.763, 0.317, 0.078], [2.977, 4.026, 8.137]], "La": [[4.522, 10.007, 3.197], [3.227, 5.024, 4.805], [4.91, 8.44, 6.48], [7.318, 3.185, 4.197], [9.548, 2.551, 7.775], [10.192, 5.733, 2.562]], "O": [[0.325, 8.334, 0.85], [5.005, 0.933, 1.211], [2.045, 6.548, 1.79], [0.019, 1.98, 0.372], [8.479, 7.383, 3.66], [9.736, 2.753, 5.37], [6.236, 5.481, 10.147], [7.904, 1.329, 1.315], [2.295, 5.271, 7.023], [4.794, 4.378, 7.753], [8.304, 5.727, 5.58], [8.597, 5.127, 8.171], [2.599, 1.576, 0.136], [3.472, 5.067, 9.612], [0.568, 9.72, 5.234], [1.038, 6.764, 9.179], [3.613, 2.503, 7.207], [8.564, 8.235, 6.262], [3.592, 0.246, 5.512], [6.703, 9.553, 7.95], [1.621, 3.956, 1.07], [6.658, 6.031, 2.384], [4.453, 0.087, 8.77], [4.262, 5.121, 1.899], [1.117, 4.296, 3.89], [6.376, 6.364, 7.454], [2.172, 2.557, 5.249], [6.733, 0.973, 3.569], [1.575, 0.965, 7.244], [1.692, 8.976, 3.233], [0.3, 6.946, 4.878], [1.406, 3.285, 8.82], [6.55, 1.684, 9.312], [3.93, 7.185, 8.172], [6.879, 9.13, 2.043], [1.572, 8.315, 6.989], [3.163, 7.371, 5.083], [7.149, 3.746, 6.639], [3.272, 9.229, 1.05], [9.445, 0.143, 7.68], [5.94, 1.422, 6.822], [9.055, 3.498, 2.416], [5.702, 8.256, 4.237], [0.827, 1.607, 3.303], [6.265, 3.492, 1.615], [9.218, 6.146, 0.387], [5.131, 3.641, 4.976], [8.953, 8.106, 9.073], [9.147, 10.094, 3.026], [8.38, 3.468, 10.156]], "Si": [[1.485, 2.692, 0.061], [5.896, 0.661, 8.244], [2.791, 1.436, 6.288], [5.793, 5.05, 1.45], [0.767, 2.784, 4.402], [7.698, 0.137, 2.549], [10.074, 7.397, 9.951], [9.003, 2.608, 1.079], [9.012, 7.174, 5.171], [7.525, 5.315, 6.971]]}}, "structure_relaxed_by_dft": {"cubic_cell_side_angstrom": 10.302, "positions_angstrom": {"Al": [[6.865, 7.659, 3.054], [5.336, 3.089, 6.673], [1.887, 8.288, 1.601], [1.593, 8.19, 5.063], [8.352, 9.064, 7.792], [2.17, 6.853, 7.889], [8.074, 5.156, 9.793], [0.466, 10.256, 3.591], [2.821, 5.259, 0.902], [6.256, 1.984, 0.689], [0.634, 9.823, 6.97], [5.008, 5.83, 8.652], [3.768, 0.284, 0.061], [2.984, 4.034, 8.136]], "La": [[4.487, 10.003, 3.183], [3.191, 5.042, 4.834], [4.844, 8.506, 6.504], [7.279, 3.133, 4.209], [9.689, 2.529, 7.733], [10.184, 5.735, 2.569]], "O": [[0.284, 8.319, 0.901], [5.008, 0.901, 1.197], [2.019, 6.536, 1.822], [0.041, 1.987, 0.404], [8.488, 7.407, 3.658], [9.737, 2.713, 5.356], [6.254, 5.469, 10.122], [7.897, 1.338, 1.285], [2.244, 5.267, 7.044], [4.754, 4.426, 7.657], [8.3, 5.738, 5.561], [8.614, 5.104, 8.138], [2.615, 1.567, 0.154], [3.489, 5.071, 9.595], [0.565, 9.714, 5.24], [1.086, 6.792, 9.248], [3.621, 2.469, 7.275], [8.583, 8.249, 6.264], [3.551, 0.251, 5.544], [6.706, 9.572, 7.975], [1.652, 3.962, 1.086], [6.692, 6.021, 2.379], [4.444, 0.077, 8.739], [4.283, 5.198, 1.866], [1.11, 4.284, 3.902], [6.396, 6.36, 7.445], [2.131, 2.58, 5.346], [6.73, 0.949, 3.538], [1.549, 0.953, 7.288], [1.712, 8.989, 3.236], [0.304, 6.944, 4.875], [1.428, 3.284, 8.854], [6.46, 1.743, 9.294], [3.932, 7.193, 8.161], [6.913, 9.118, 2.017], [1.576, 8.309, 7.004], [3.161, 7.373, 5.094], [7.114, 3.757, 6.603], [3.262, 9.2, 1.031], [9.442, 0.149, 7.681], [5.931, 1.408, 6.793], [9.063, 3.487, 2.428], [5.669, 8.263, 4.201], [0.916, 1.602, 3.323], [6.235, 3.491, 1.615], [9.227, 6.129, 0.379], [5.092, 3.569, 4.943], [8.993, 8.092, 9.041], [9.167, 10.142, 3.016], [8.384, 3.471, 10.16]], "Si": [[1.507, 2.688, 0.097], [5.887, 0.673, 8.233], [2.775, 1.438, 6.348], [5.812, 5.057, 1.43], [0.783, 2.776, 4.413], [7.712, 0.132, 2.518], [10.077, 7.398, 9.969], [9.011, 2.618, 1.08], [9.016, 7.187, 5.172], [7.533, 5.306, 6.948]]}}, "run_times": ["a learned potential's quench at 7 K/ps in LAMMPS, 4 melts to a run, 4 runs (398 to 403 atoms): 2,948 to 3,413 s each on 4 vCPUs (AMD EPYC, Intel Xeon).", "a learned potential's quench of 6 small cells in LAMMPS (80 atoms): 190 s on 4 vCPUs (AMD EPYC).", "r²SCAN relaxation, 6 runs (80 to 83 atoms): 24 to 37 s each on 16 vCPUs (AMD EPYC, Intel Xeon).", "r²SCAN single point, 6 runs (80 to 83 atoms): 6 to 16 s each on 16 vCPUs (AMD EPYC, Intel Xeon).", "HSE06 single point, 6 runs (80 to 83 atoms): 28 to 36 s each on 16 vCPUs (Intel Xeon)."]}